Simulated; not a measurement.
{"material": "Pnma TiSi(001) on Pnma BaCO₃(001)", "family": "metals on semiconductors and insulators", "design": {"substrate": "BaCO3", "film": "TiSi", "fit": 1}, "method": "One abrupt interface between two stoichiometric slabs in vacuum, at 0 K, with the film strained to the substrate. Indices are on the axes of each space group's standard setting. Each crystal was relaxed beforehand in r²SCAN+rVV10 in VASP. The learned potential PET-MAD ranked its faces and endings, and with D3 chose the arrangement, and but for magnetic metals and some other magnets set the film's thinning and inner displacements and each slab's far face, which DFT holds as they are. r²SCAN+rVV10 in our DFT code (PAW, 480 eV, dipole correction) relaxed up to 6 Å on each side of the interface, and the same atoms of each slab alone, for up to three pairs of endings. The values are those of the pair with the highest work of separation less the cost of its two cuts, which is the potential's less what the bare slabs gain in DFT. Band edges are those of the unstrained bulk crystals in HSE06, plus any spin–orbit shift from r²SCAN in VASP, lined up by the atoms' potentials in each slab's middle, and followed to the interface along any field there.", "check_against_measurements": {"summary": "The barriers were compared with published measurements on 249 pairs, whatever face was measured and with a pair's two barriers related by its measured gap, and were 0.45 eV off for electrons and 0.53 for holes (root mean square), with the largest misses on wide gaps. Their differences between two substrates under one metal beat predicting none, though for electrons only narrowly without the gaps of over 5 eV, but those between two metals on one substrate didn't: they were 0.44 eV off against 0.38, though 70% of those measured at 0.2 eV or more had the right sign. The works were compared with those of 62 pairs, mostly from liquid drops on ceramics or glass and then raised by 28% (the median by which the solid metals' calculated surface energies exceed their liquids' measured surface tensions), and were 0.76 J/m² too high on average, most of all on nitrides, SiC and diamond, and their differences were worse than predicting none (1.04 against 0.54 J/m²). The dipole is unchecked. Where two metals' barriers were calculated to differ by 0.65 eV or more, the measured difference was typically a third of that, so a ranking of metals is the calculation's, and may not hold in real contacts. The 25 electron barriers that were calculated at 0.6 eV or less, with 1.5 eV or more for holes, were 0.5 eV too low on average. About a fifth of the library was added after this comparison: most of its magnets, ordered alloys and semimetals, every crystal of over 24 atoms, and those with Pr, Nd or a noble gas. Eleven electron barriers with those metals, seven of them Cr's, were then 0.77 eV off, or 0.43 without Cr on BN, which was 2.2 eV too low. Three more were stopped unfinished.", "properties": {"electron barrier": {"bar": "missed, with an error in a change of substrate of 0.63 eV, against a bar of 0.40 and 1.31 for predicting no change", "least_change_taken_as_resolved": "0.65 eV"}, "hole barrier": {"bar": "missed, with an error in a change of substrate of 0.80 eV, against a bar of 0.40 and 1.71 for predicting no change", "least_change_taken_as_resolved": "0.8 eV"}}, "failed": {"a barrier's change between two metals on one substrate": "an error of 0.44 eV, against a bar of 0.40 and 0.38 for predicting no change", "work of separation": "an error in a change of 1.04 J/m², against a bar of 0.45 and 0.54 for predicting no change"}}, "known_limit": "Against measurements of liquid metals on crystals with a gap, this method's works of separation did worse than predicting no change. They are those of ideal, clean faces, and can be many times the measured ones, above all on diamond, SiC and nitrides.", "warnings": ["Nothing tests how far the two crystals would react in time, or whether this interface could be grown. Other faces, endings or oxygen contents can give very different values."], "caution": "Some of these results are doubtful; see the notes after them.", "substrate": {"formula": "BaCO3", "space_group": "Pnma", "lattice_lengths_A": [6.271, 5.323, 8.919], "face": "(001)", "cells_in_the_ending": 1, "outer_planes_before_relaxing": "BaO, O₂ at 0.9 Å, C₂ at 1.5 Å, O₂ at 2.1 Å", "on_the_relaxed_bare_face": "each element's outermost atom lies at a depth of 0.0 Å for O, 0.1 Å for Ba and 1.3 Å for C", "hse06_gap_eV": 6.26, "r2scan_rvv10_gap_without_spin_orbit_coupling_eV": 4.91, "spin_orbit_coupling_included": true, "bare_ionisation_energy_eV": 5.48, "bare_electron_affinity_eV": -0.79}, "film": {"formula": "TiSi", "space_group": "Pnma", "lattice_lengths_A": [6.5, 3.627, 4.988], "face": "(001)", "cells_in_the_ending": 1, "outer_planes_before_relaxing": "TiSi, TiSi at 1.2 Å, TiSi at 2.5 Å", "on_the_relaxed_bare_face": "each element's outermost atom lies at a depth of 0.0 Å for Si and 0.1 Å for Ti", "note": "The lattice lengths are the unstrained crystal's, and the bare levels the strained film's.", "bare_work_function_eV": 3.94}, "fit": "3 cells of TiSi(001) on 2 of BaCO₃(001), with [100] along [100], in 66.8 Å² and 160 atoms; the film is strained by −2.2% and −3.5% in the plane and +1.4% along its normal", "values": {"electron_barrier_eV": 1.54, "hole_barrier_eV": 4.72, "work_of_separation_J_per_m2": 0.94, "shortest_distance_across_A": 2.03, "interface_dipole_eV": 3.19}, "standard_errors": {}, "definitions": {"electron_barrier_eV": "The substrate's conduction edge less the Fermi level.", "hole_barrier_eV": "The Fermi level less the substrate's valence edge.", "work_of_separation_J_per_m2": "The energy to part the interface into two relaxed slabs, with the film still strained.", "shortest_distance_across_A": "The shortest distance between an atom of the substrate and one of the film.", "interface_dipole_eV": "How far joining raises the film's levels against the substrate's, from where a common vacuum level puts them."}, "search": ["the learned potential PET-MAD, with D3's dispersion, relaxed 32 placings, and has a work of separation of 1.26 J/m² for this one", "BaCO₃ ends, before relaxing and in one cell of its face, in BaO, O₂ at 0.9 Å, C₂ at 1.5 Å, O₂ at 2.1 Å", "TiSi ends, before relaxing and in one cell of its face, in TiSi, TiSi at 1.2 Å, TiSi at 2.5 Å"], "other_endings": [], "bonding": "shortest distance across 2.03 Å (Ti–O, the film's atom first); contacts within 1.17 times their covalent radii and 0.7 Å of both atoms' shortest: Ti–O 4.5 per nm² at 2.03–2.19 Å, Si–Ba 6.0 per nm² at 3.23–3.54 Å, Ti–Ba 3.0 per nm² at 3.70–3.85 Å", "structure": {"cell_A": [[0.0, 6.271, 0.0], [-10.646, 0.0, 0.0], [0.0, 0.0, 48.0]], "symbols": "Ba O O O C C O O O Ba Ba O O O C C O O O Ba Ba O O O C C O O O Ba Ba O O O C C O O O Ba Ba O O O C C O O O Ba Ba O O O C C O O O Ba Ba O O O C C O O O Ba Ba O O O C C O O O Ba Ba O O O C C O O O Ba Ba O O O C C O O O Ba Ti Si Si Ti Ti Si Si Ti Ti Si Si Ti Ti Si Si Ti Ti Si Si Ti Ti Si Si Ti Ti Si Si Ti Ti Si Si Ti Ti Si Si Ti Ti Si Si Ti Ti Si Si Ti Ti Si Si Ti Ti Si Si Ti Ti Si Si Ti Ti Si Si Ti", "substrate_atoms": 100, "positions_from_the_learned_potential_A": [[-3.99, 1.69, 7.04], [-1.33, 0.77, 6.94], [-0.21, 3.61, 7.81], [-2.46, 3.62, 7.81], [-1.33, 0.59, 8.2], [-1.33, 3.67, 8.43], [-0.22, 0.53, 8.86], [-2.44, 0.54, 8.87], [-1.33, 3.78, 9.73], [-3.99, 4.75, 9.84], [-1.33, 1.55, 11.31], [-3.99, 2.55, 11.46], [-5.11, 5.74, 12.21], [-2.87, 5.74, 12.21], [-3.99, 2.61, 12.75], [-3.99, 5.74, 12.86], [-5.11, 2.61, 13.4], [-2.87, 2.61, 13.4], [-3.99, 5.69, 14.15], [-1.33, 4.68, 14.29], [-3.99, 1.59, 15.78], [-1.33, 0.58, 15.92], [-0.21, 3.66, 16.67], [-2.45, 3.66, 16.67], [-1.33, 0.53, 17.21], [-1.33, 3.66, 17.32], [-0.21, 0.53, 17.86], [-2.45, 0.53, 17.86], [-1.33, 3.71, 18.61], [-3.99, 4.73, 18.75], [-1.33, 1.54, 20.24], [-3.99, 2.56, 20.38], [-5.11, 5.74, 21.13], [-2.87, 5.74, 21.13], [-3.99, 2.61, 21.67], [-3.99, 5.74, 21.78], [-5.11, 2.61, 22.32], [-2.87, 2.61, 22.32], [-3.98, 5.72, 23.07], [-1.34, 4.66, 23.05], [-3.84, 1.63, 24.65], [-1.34, 0.73, 25.93], [-0.3, 3.76, 25.43], [-2.54, 3.84, 25.4], [-1.33, 0.74, 27.2], [-1.42, 3.93, 26.07], [-0.19, 0.74, 27.84], [-2.46, 0.76, 27.86], [-1.43, 4.22, 27.29], [-4.16, 4.77, 27.47], [-9.31, 1.69, 7.04], [-6.66, 0.77, 6.94], [-5.53, 3.61, 7.81], [-7.78, 3.62, 7.81], [-6.65, 0.59, 8.2], [-6.66, 3.67, 8.43], [-5.54, 0.53, 8.86], [-7.77, 0.54, 8.87], [-6.66, 3.78, 9.73], [-9.32, 4.75, 9.84], [-6.65, 1.55, 11.31], [-9.32, 2.55, 11.46], [-10.44, 5.74, 12.21], [-8.19, 5.74, 12.21], [-9.31, 2.61, 12.75], [-9.31, 5.74, 12.86], [-10.44, 2.61, 13.4], [-8.19, 2.61, 13.4], [-9.31, 5.69, 14.15], [-6.65, 4.68, 14.29], [-9.31, 1.59, 15.78], [-6.65, 0.58, 15.92], [-5.53, 3.66, 16.67], [-7.77, 3.66, 16.67], [-6.65, 0.53, 17.21], [-6.65, 3.66, 17.32], [-5.53, 0.53, 17.86], [-7.77, 0.53, 17.86], [-6.65, 3.71, 18.61], [-9.31, 4.73, 18.75], [-6.65, 1.54, 20.24], [-9.31, 2.56, 20.38], [-10.44, 5.74, 21.13], [-8.19, 5.74, 21.13], [-9.31, 2.61, 21.67], [-9.31, 5.74, 21.78], [-10.44, 2.61, 22.32], [-8.19, 2.61, 22.32], [-9.33, 5.73, 23.07], [-6.64, 4.69, 23.22], [-9.51, 1.65, 24.65], [-5.73, 0.07, 25.71], [-5.61, 3.32, 25.5], [-7.83, 3.47, 25.44], [-6.66, 0.3, 26.56], [-6.72, 3.54, 26.11], [-6.33, 0.5, 27.8], [-7.88, 0.31, 26.21], [-6.73, 3.89, 27.33], [-9.34, 4.66, 27.49], [-10.11, 4.31, 40.96], [-1.24, 5.99, 41.06], [-1.24, 2.74, 40.11], [-10.11, 0.98, 39.82], [-1.24, 5.11, 38.57], [-10.11, 3.32, 38.53], [-10.11, 0.2, 37.41], [-1.24, 1.97, 37.36], [-10.11, 4.13, 36.08], [-1.24, 5.9, 36.0], [-1.24, 2.77, 34.92], [-10.11, 0.99, 34.83], [-1.24, 5.11, 33.56], [-10.11, 3.34, 33.51], [-10.12, 0.2, 32.36], [-1.24, 1.97, 32.36], [-10.06, 4.09, 31.13], [-1.24, 5.82, 30.88], [-1.24, 2.98, 29.92], [-10.27, 1.16, 29.82], [-3.01, 4.31, 40.96], [-4.79, 5.99, 41.06], [-4.79, 2.74, 40.11], [-3.01, 0.98, 39.82], [-4.79, 5.11, 38.57], [-3.01, 3.32, 38.53], [-3.01, 0.2, 37.41], [-4.79, 1.97, 37.36], [-3.01, 4.13, 36.08], [-4.79, 5.9, 36.0], [-4.79, 2.77, 34.92], [-3.01, 1.0, 34.83], [-4.79, 5.12, 33.53], [-3.01, 3.35, 33.52], [-3.0, 0.2, 32.37], [-4.79, 1.95, 32.38], [-3.06, 4.1, 31.14], [-4.76, 5.91, 30.84], [-4.78, 2.77, 29.94], [-2.89, 1.17, 29.84], [-6.56, 4.31, 40.96], [-8.34, 5.99, 41.06], [-8.34, 2.74, 40.11], [-6.56, 0.98, 39.82], [-8.34, 5.11, 38.57], [-6.56, 3.32, 38.53], [-6.56, 0.2, 37.41], [-8.34, 1.97, 37.36], [-6.56, 4.13, 36.08], [-8.34, 5.9, 36.0], [-8.34, 2.77, 34.92], [-6.56, 0.99, 34.81], [-8.33, 5.12, 33.53], [-6.56, 3.35, 33.49], [-6.57, 0.19, 32.32], [-8.34, 1.95, 32.37], [-6.57, 4.1, 31.06], [-8.36, 5.93, 30.79], [-8.34, 2.72, 29.92], [-6.53, 1.04, 29.7]], "relaxed_positions_A": [[-3.99, 1.69, 7.04], [-1.33, 0.77, 6.94], [-0.21, 3.61, 7.81], [-2.46, 3.62, 7.81], [-1.33, 0.59, 8.2], [-1.33, 3.67, 8.43], [-0.22, 0.53, 8.86], [-2.44, 0.54, 8.87], [-1.33, 3.78, 9.73], [-3.99, 4.75, 9.84], [-1.33, 1.55, 11.31], [-3.99, 2.55, 11.46], [-5.11, 5.74, 12.21], [-2.87, 5.74, 12.21], [-3.99, 2.61, 12.75], [-3.99, 5.74, 12.86], [-5.11, 2.61, 13.4], [-2.87, 2.61, 13.4], [-3.99, 5.69, 14.15], [-1.33, 4.68, 14.29], [-3.99, 1.59, 15.78], [-1.33, 0.58, 15.92], [-0.21, 3.66, 16.67], [-2.45, 3.66, 16.67], [-1.33, 0.53, 17.21], [-1.33, 3.66, 17.32], [-0.21, 0.53, 17.86], [-2.45, 0.53, 17.86], [-1.33, 3.71, 18.61], [-3.99, 4.73, 18.75], [-1.33, 1.54, 20.24], [-3.99, 2.56, 20.38], [-5.11, 5.74, 21.13], [-2.87, 5.74, 21.13], [-3.99, 2.61, 21.67], [-3.99, 5.74, 21.78], [-5.11, 2.61, 22.32], [-2.87, 2.61, 22.32], [-3.98, 5.72, 23.06], [-1.34, 4.69, 23.13], [-3.82, 1.59, 24.77], [-1.36, 0.67, 25.75], [-0.3, 3.77, 25.42], [-2.54, 3.83, 25.39], [-1.34, 0.74, 27.04], [-1.42, 3.96, 26.06], [-0.19, 0.78, 27.65], [-2.46, 0.79, 27.68], [-1.43, 4.31, 27.27], [-4.16, 4.8, 27.5], [-9.31, 1.69, 7.04], [-6.66, 0.77, 6.94], [-5.53, 3.61, 7.81], [-7.78, 3.62, 7.81], [-6.65, 0.59, 8.2], [-6.66, 3.67, 8.43], [-5.54, 0.53, 8.86], [-7.77, 0.54, 8.87], [-6.66, 3.78, 9.73], [-9.32, 4.75, 9.84], [-6.65, 1.55, 11.31], [-9.32, 2.55, 11.46], [-10.44, 5.74, 12.21], [-8.19, 5.74, 12.21], [-9.31, 2.61, 12.75], [-9.31, 5.74, 12.86], [-10.44, 2.61, 13.4], [-8.19, 2.61, 13.4], [-9.31, 5.69, 14.15], [-6.65, 4.68, 14.29], [-9.31, 1.59, 15.78], [-6.65, 0.58, 15.92], [-5.53, 3.66, 16.67], [-7.77, 3.66, 16.67], [-6.65, 0.53, 17.21], [-6.65, 3.66, 17.32], [-5.53, 0.53, 17.86], [-7.77, 0.53, 17.86], [-6.65, 3.71, 18.61], [-9.31, 4.73, 18.75], [-6.65, 1.54, 20.24], [-9.31, 2.56, 20.38], [-10.44, 5.74, 21.13], [-8.19, 5.74, 21.13], [-9.31, 2.61, 21.67], [-9.31, 5.74, 21.78], [-10.44, 2.61, 22.32], [-8.19, 2.61, 22.32], [-9.32, 5.72, 23.06], [-6.64, 4.69, 23.32], [-9.56, 1.61, 24.77], [-5.74, -0.02, 25.56], [-5.62, 3.24, 25.49], [-7.85, 3.42, 25.45], [-6.65, 0.25, 26.45], [-6.73, 3.5, 26.12], [-6.27, 0.48, 27.66], [-7.88, 0.24, 26.12], [-6.72, 3.92, 27.3], [-9.34, 4.7, 27.53], [-10.11, 4.24, 40.94], [-1.24, 5.92, 41.03], [-1.24, 2.66, 40.08], [-10.11, 0.9, 39.8], [-1.24, 5.03, 38.55], [-10.11, 3.25, 38.51], [-10.11, 0.13, 37.39], [-1.24, 1.9, 37.34], [-10.11, 4.05, 36.06], [-1.24, 5.83, 35.97], [-1.24, 2.69, 34.89], [-10.11, 0.91, 34.77], [-1.24, 5.06, 33.5], [-10.11, 3.28, 33.48], [-10.13, 0.14, 32.27], [-1.24, 1.93, 32.29], [-10.03, 4.01, 31.1], [-1.25, 5.73, 30.72], [-1.25, 2.98, 29.85], [-10.28, 1.14, 29.74], [-3.02, 4.24, 40.94], [-4.79, 5.92, 41.03], [-4.79, 2.66, 40.08], [-3.02, 0.9, 39.8], [-4.79, 5.03, 38.55], [-3.02, 3.25, 38.51], [-3.02, 0.13, 37.39], [-4.79, 1.9, 37.34], [-3.02, 4.05, 36.06], [-4.79, 5.83, 35.97], [-4.79, 2.69, 34.89], [-3.02, 0.91, 34.78], [-4.79, 5.07, 33.48], [-3.02, 3.28, 33.49], [-2.99, 0.14, 32.29], [-4.79, 1.9, 32.32], [-3.09, 4.02, 31.12], [-4.76, 5.89, 30.75], [-4.8, 2.7, 29.87], [-2.88, 1.15, 29.76], [-6.57, 4.24, 40.94], [-8.34, 5.92, 41.03], [-8.34, 2.66, 40.08], [-6.57, 0.9, 39.8], [-8.34, 5.03, 38.55], [-6.57, 3.25, 38.51], [-6.56, 0.13, 37.39], [-8.34, 1.9, 37.34], [-6.56, 4.05, 36.06], [-8.34, 5.83, 35.97], [-8.34, 2.69, 34.89], [-6.56, 0.91, 34.77], [-8.34, 5.07, 33.48], [-6.57, 3.28, 33.46], [-6.57, 0.13, 32.25], [-8.34, 1.9, 32.31], [-6.58, 4.01, 31.02], [-8.37, 5.9, 30.71], [-8.33, 2.65, 29.85], [-6.54, 1.0, 29.61]], "largest_force_eV_per_A": 0.064}, "notes_on_the_results": {"warnings": ["The joined cell has rearranged, moving an atom of O in BaCO₃ by 1.3 Å, and another search could end elsewhere."]}, "run_times": ["structure search with the learned potential PET-MAD and D3 (160 atoms): 480 s on 16 vCPUs (AMD EPYC).", "r²SCAN+rVV10 potentials and edges of a bulk crystal in our DFT code (20 atoms): 6 s on 16 vCPUs (AMD EPYC).", "HSE06 band edges of a bulk crystal in our DFT code (20 atoms): 8 s on 16 vCPUs (AMD EPYC).", "r²SCAN+rVV10 relaxation of a slab in our DFT code (160 atoms): 3,385 s on 16 vCPUs (Intel Xeon).", "r²SCAN+rVV10 single point of a slab in our DFT code, 3 runs (60 to 160 atoms): 34 to 662 s each on 16 vCPUs (Intel Xeon).", "r²SCAN+rVV10 relaxation of a slab in our DFT code, 2 runs (60 to 100 atoms): 121 to 177 s each on 16 vCPUs (Intel Xeon)."]}